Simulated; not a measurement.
{"series": "The size of Ni on a site of Al in crystals with a gap, at the charge -2", "what_changes": "the host", "about": "These values are gathered from the members' own records, and the series may have further members that aren't given here. A pair of members is compared in the methods that have both. The methods disagree on it if two put it in opposite orders, each by more than any stated margin, and it's otherwise too close to tell if one is within that margin. Signs are counted likewise. A percentage is null where the mean size is within the margin. Agreement between methods doesn't show that they're right.", "quantities": [{"quantity": "the relaxation volume with the Fermi level tied to the valence band's edge, in Å³", "methods_and_checks": ["Plane-wave PAW DFT, from supercells' stresses, with each method on its own lattice. Against measurements, and as a share of their mean size, HSE06 missed the volumes of 12 dopants in Si, Ge, GaAs and diamond by 20% on average, the pressure shifts of 16 levels in Si, Ge, GaAs and InP by 19%, and the traceless dipoles of 6 defects in Si and diamond by 26%, with every clear sign right. Most of those levels' shifts are largely the band's own. No other host was checked, and so no oxide or nitride."], "members": [{"member": "wurtzite AlN", "HSE06": 5.9, "DD-r²SCAN": 6.0, "r²SCAN": 5.5}, {"member": "zinc-blende AlAs", "HSE06": -1.5, "DD-r²SCAN": -2.0, "r²SCAN": -3.4}], "agreement": {"margin": 0.7, "all methods": {"on_each_member's_sign": {"agree": 2, "disagree": 0}, "on_each_pair's_order": {"agree": 1, "disagree": 0}}, "DD-r²SCAN against HSE06": {"on_each_member's_sign": {"agree": 2, "disagree": 0}, "on_each_pair's_order": {"agree": 1, "disagree": 0}, "mean_difference": -0.2, "mean_absolute_difference_as_percent_of_the_mean_size": 8.1, "mean_absolute_difference_in_changes_between_members_as_percent_of_their_mean_size": 8.1}, "r²SCAN against HSE06": {"on_each_member's_sign": {"agree": 2, "disagree": 0}, "on_each_pair's_order": {"agree": 1, "disagree": 0}, "mean_difference": -1.15, "mean_absolute_difference_as_percent_of_the_mean_size": 31.1, "mean_absolute_difference_in_changes_between_members_as_percent_of_their_mean_size": 20.3}}}]}